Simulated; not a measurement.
{"formula": "NbWMn4", "space_group": "P-3m1", "property": "altermagnetism and spin splitting", "method": {"name": "r²SCAN", "program": "dft", "known_error": "Its classing of a given order agreed with a second analysis for all 137 antiferromagnets in our tests, so it is as sure as the calculated order and structure."}, "notes": ["The values leave out spin–orbit coupling.", "The remaining notes are on the crystal's structure and ground state.", "A non-collinear magnetic order, of which none was calculated, may be lower.", "r²SCAN can give a metal moments that are too large, or that the real one lacks, and can choose the wrong order."], "caution": "The crystal's structure or ground state is in some doubt; see the notes after the results.", "structure": {"cell": {"a": 4.949, "c": 7.916}, "sites": [["Nb", "2d", "1/3", "2/3", 0.0758], ["W", "2d", "1/3", "2/3", 0.4359], ["Mn", "1a", 0, 0, 0], ["Mn", "1b", 0, 0, 0.5], ["Mn", "6i", 0.1726, 0.8274, 0.7461]], "relaxed_in": "r²SCAN", "starting_structure": "a guess, made by putting other elements into another crystal's structure, and relaxing or resizing it with learned potentials"}, "values": {"is_altermagnet": false, "largest_spin_moment_within_a_sphere_μB": 2.86}, "ground_state": {"method": "r²SCAN", "program": "dft", "energy_above_hull_meV_per_atom": 58, "magnetic_order": "antiferromagnetic"}, "notes_on_the_results": {"notes": ["In the calculated order, spins are opposed in 2/3 of the Mn3–Mn3 pairs at 2.39 Å and in all of the Mn2–Mn3 pairs at 2.45 Å. An element's sites are numbered as they come in the structure. The real crystal's pattern can be another.", "It isn't an altermagnet, since a translation takes one spin's atoms to the other's, which makes the two spins' bands the same at every k-point. None of the orders that were searched is one.", "The remaining notes are on the crystal's structure and ground state.", "In its magnetic order, a distortion strains the crystal by up to 0.9% and shifts atoms by up to 0.07 Å, which is averaged out in the structure that is given."]}}